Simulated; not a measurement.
{"formula": "NaCePo2", "space_group": "R-3m", "property": "relaxed structure and formation energy", "method": {"name": "r²SCAN+rVV10", "program": "our DFT code", "known_error": "On compounds with a large volume per atom in our tests, it missed measured formation enthalpies by 0.06 eV per atom and volumes by 1.7% on average."}, "notes": ["One compound that might be among its lowest competing phases, Ce₁₀Po₁₉ (structure by analogy, space group P4_2/n, with 58 atoms in its primitive cell), went uncalculated, so the energy above the hull may be too low.", "A learned potential took the relaxation's first steps, and DFT finished it. No distortion of lower symmetry was looked for, except any that an order of spins or orbitals brings, so the crystal may be unstable against one.", "The values with spin–orbit coupling rest on a further run, with no atom moved and the spins started along c. All the others leave it out. In our tests on six compounds, our DFT code and VASP differed by 0.01 eV per atom on average in the coupling's effect on the formation energy.", "The hull is built from a list of measured and predicted phases of these elements, in the same method. Most of those were relaxed by a learned potential and then loosely by DFT, which in a few left the potential's cell as it was.", "Without spin–orbit coupling, which lowers free atoms of Tl, Pb, Bi and Po, the cohesive energy is too high.", "The density takes Po's mass number as 209.", "The formation energy is relative to bcc Na, fcc Ce and simple cubic Po.", "Nearly all the compounds of Po from which the hull is built are copies of like elements' compounds, so a missing competing phase is likelier than usual.", "r²SCAN leaves the 4f electron of trivalent Ce at the Fermi level, which can make an insulator a metal. A partly filled 4f shell has several states in r²SCAN, and a calculation can end in one that is up to 0.1 eV per atom above the lowest.", "Polonium has no stable isotope, so this crystal is radioactive.", "Its gap is called direct or indirect in the zone of the magnetic cell, which is twice as large as the crystal's primitive cell and folds its bands.", "r²SCAN+rVV10 can choose the wrong magnetic order, or give one to a crystal that really has none.", "The moment on Ce is the spin alone, without the orbital moment, which opposes the spin and is usually larger."], "caution": "Some of these results are doubtful; see the notes after them.", "structure": {"cell": {"a": 4.669, "c": 22.701}, "sites": [["Na", "3a", 0, 0, 0], ["Ce", "3b", 0, 0, 0.5], ["Po", "6c", 0, 0, 0.2487]], "relaxed_in": "r²SCAN+rVV10", "before_relaxation": {"source": "a guess, made by putting other elements into another crystal's structure, with its cell estimated from like compounds, by learned potentials and a fit to DFT's volumes", "space_group": "R-3m", "cell": {"a": 4.7, "c": 22.979}, "sites": [["Na", "3a", 0, 0, 0], ["Ce", "3b", 0, 0, 0.5], ["Po", "6c", 0, 0, 0.2467]]}}, "values": {"formation_energy_eV_per_atom": -1.303, "energy_above_hull_meV_per_atom": 0, "cohesive_energy_eV_per_atom": 3.9, "band_gap_eV": 1.01, "gap_is_direct": true, "least_direct_gap_eV": 1.01, "density_g_per_cm3": 6.75, "volume_Å3_per_atom": 35.72, "magnetic_order": "antiferromagnetic", "kind_of_order_is_decided_in_this_method": true, "net_moment_μB_per_formula_unit": 0.0, "formation_energy_with_spin_orbit_eV_per_atom": -1.208, "band_gap_with_spin_orbit_eV": 0.92, "dimensions_of_bonding": 3, "is_polar": false, "nearest_neighbours_Å": {"Ce–Po": 3.28, "Na–Po": 3.31}, "neighbours": {"Na": "6 Po at 3.31 Å [octahedron]", "Ce": "6 Po at 3.28 Å [octahedron]", "Po": "3 Ce at 3.28 Å and 3 Na at 3.31 Å"}, "lowest_mixture_of_other_formulas": [{"formula": "NaCe5Po8", "space_group": "I-4", "share_of_atoms": 0.7, "formation_energy_eV_per_atom": -1.384, "structure_is_by_analogy": true}, {"formula": "Na2Po", "space_group": "Fm-3m", "share_of_atoms": 0.3, "formation_energy_eV_per_atom": -0.943, "structure_is_by_analogy": true}], "energy_above_that_mixture_meV_per_atom": -52}, "notes_on_the_results": {"notes": ["Another structure of this formula, one built by analogy with a form of NaPrTe₂, in space group Fd-3m, lies 1 meV per atom above the crystal, which counts as a tie, and has nearly the same volume.", "The relaxed crystal is itself among the listed phases, one built by analogy with a form of NaSmTe₂.", "Spin–orbit coupling changes the gap by at most a third, and on average narrows the direct gaps by under a third of the least one, so the bands are taken not to be inverted by it.", "Beside the open 4f shell of trivalent Ce, the gap in r²SCAN+rVV10 usually opens at the 4f levels, and one of this size was typically a third of HSE06's in our tests."]}, "run_times": {"relaxation_and_ground_state": ["The learned potential PET-MAD, first guess at the structure, which DFT may not use (4 atoms): 10 s on 4 vCPUs (AMD EPYC).", "Our DFT code, r²SCAN+rVV10 single point, 9 runs: from 22 s (4 atoms, 108 k-points, light settings) to 63 s (4 atoms, 256 k-points, spin-polarised) on 4 vCPUs (Intel Xeon), summing to 6.0 min.", "Our DFT code, r²SCAN+rVV10 relaxation (4 atoms, 196 k-points, spin-polarised, 10 steps): 4.0 min on 4 vCPUs (Intel Xeon).", "Our DFT code, r²SCAN+rVV10 relaxation, 3 runs (spin-polarised): from 30 s (4 atoms, 256 k-points, 3 steps) to 2.1 min (8 atoms, 128 k-points, 4 steps) on 16 vCPUs (Intel Xeon), summing to 4.5 min.", "Our DFT code, r²SCAN+rVV10 single point with band energies, 2 runs (8 atoms, 128 k-points, spin-polarised): 43 s (bands at 25 k-points) and 79 s (bands at 85 k-points) on 16 vCPUs (Intel Xeon).", "Our DFT code, r²SCAN+rVV10 single point with band energies (8 atoms, 24 k-points, bands at 11 k-points, spin-polarised): 1.7 min on 4 vCPUs (Intel Xeon).", "Our DFT code, r²SCAN+rVV10+SOC single point with band energies, 2 runs (8 atoms, 24 k-points): 5.1 min (bands at 11 k-points) and 8.2 min (with a search for the band edges over many further k-points) on 16 vCPUs (Intel Xeon).", "Together these used 6.1 vCPU-hours."]}}